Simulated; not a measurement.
{"title": "Electromigration barriers: the divacancy in Rh2Si", "crystal": {"formula": "Rh2Si", "structure": "space group Pnma", "space group": "Pnma (62)", "r²SCAN conventional cell's edges in Å, and its angles": [5.46, 3.923, 7.362, 90.0, 90.0, 90.0]}, "method": "Plane-wave PAW DFT in our DFT code, in a periodic cell of 96 sites, at the perfect crystal's lattice at 0 K, with no spin–orbit coupling or zero-point energy. The learned potential PET-MAD proposed the starting structures, and gives none of the values. Structures and vibrations are r²SCAN's, without spin, with 0.25 eV of Gaussian smearing and k-points about 0.23 Å⁻¹ apart. Energies are single points on an interpolated mesh that is three times as fine, extrapolated from 0.15 eV of smearing to none, each with a search for lower electronic and magnetic states at 0.40 Å⁻¹. PBEsol and RPBE take those structures, scaled to their own volumes of the crystal. The smooth cutoff's middle is 450 eV in r²SCAN and 360 eV in the others. Each energy is corrected to zero pressure, by r²SCAN's stress and bulk modulus. The vibrations of form 2, form 3, form 4, form 5, form 6, the saddle of hop 8 and the saddle of hop 9 were run separately, in 109 minutes on an H100, and aren't among its listed runs.", "lab_check": "This method missed its lab check. The main method differed from the measured values of 12 energies of vacancies' formation and migration by 12% on average; 5 elements' activation energies of self-diffusion by 3% on average; 5 elements' diffusion coefficients at high temperatures by a factor of 6.9 on average (all too low); 7 tracers' activation energies in compounds by 27% on average (5 too high); and 4 tracers' diffusion coefficients in compounds by a factor of 110 on average (all too low). Those are in Al, Co, Cu, Mo, MoSi2, Ni2Si, Ni3Al, NiAl, TiAl and W, and we found no firm value for Ru, Rh or Ir. Only the compounds' tracers were outside our limits. Compounds were taken as exactly stoichiometric, though a slight excess of one element can move their energies by more than these misses.", "our_tests": "In r²SCAN, in five or six crystals of high symmetry, cells of over twice the size moved 24 single defects' formation energies by 2% on average (0.13 eV at most), and 10 vacancies' barriers by 2% (0.08 eV). One of those cells' 9 searches for an interstitial missed its lowest form, by 0.2 eV. Denser k-points moved such energies by under 1% on average, and prefactors by up to threefold. A second search, on another potential, repeated 20 of 20 defects' barriers, and VASP's single points differed on 13 by under 1% on average (0.04 eV at most). A search can still miss a lower form or route. ", "about": "As this defect travels it carries 1 Rh atom the other way and 1 Si atom the other way. A migration barrier is the highest saddle of the lowest route found on which the defect advances without end, over the lowest form that has the same atoms, which needn't lie on that route. How much it carries depends on its number too, so the activation energy adds its formation energy, with atoms taken from or given to the bulk. That is an effective energy at 300 °C, with the chemical potentials that the bulk's single defects set at the exact composition. Rates are from classical harmonic transition-state theory, with the forms in equilibrium with each other, and are poor for barriers under about 0.15 eV. All methods use r²SCAN's vibrations of all the free atoms, in which any mode under 1.0 THz counts as that, but for a saddle's unstable one. Diffusion is that of a walk on the listed hops. A hop with no prefactor of its own takes that of r²SCAN's limiting one, and a form with no vibrations of its own takes the entropy of r²SCAN's lowest. The walk's count of parallel paths can be threefold off. The temperatures stand for a working chip, an accelerated test and the hottest step in making its wiring, at zero pressure. The current's force isn't calculated here. Lengths are in Å, volumes in Å³, charges in e and moments in μB. Bader charges are rough, and are left out where the program found their basins unstable.", "search": {"about": "The potential tried hops of near atoms of either element into an empty site, and of two in a chain where one alone fell back. The defect had to stay within about 5 Å across, with at most three further misplaced atoms or empty sites. It sought no saddle over 7 eV. r²SCAN screened the likely hops by single points, and refined the lowest routes by climbing-image elastic bands.", "on the potential": {"forms": 224, "elastic bands": 523}, "in r²SCAN": {"single points": 46, "relaxations": 9, "elastic bands": 13}}, "effective formation energy of its lowest form, eV": {"r²SCAN": 2.72, "PBEsol": 3.14, "RPBE": 2.52, "spread": "0.62 eV, or 22% of their mean size"}, "binding energy of form 1 against its parts far apart (Si vacancy and Rh vacancy), in eV, positive if bound": {"r²SCAN": 0.12, "PBEsol": 0.1, "RPBE": 0.15}, "supercell": [[-10.9202, 0.0, 0.0], [-5.4601, -7.8453, -7.3621], [5.4601, -7.8453, 7.3621]], "perfect crystal, in r²SCAN": {"Si": {"mean Bader charge": 1.01, "mean Bader volume": 9.3}, "Rh": {"mean Bader charge": -0.51, "mean Bader volume": 15.1}}, "forms, with energies over each method's lowest": [{"form": 1, "energy, eV": {"r²SCAN": 0.0, "PBEsol": 0.0, "RPBE": 0.0}, "in r²SCAN": {"parts": [{"part": "Si vacancy", "neighbours": {"Rh": "3 at 2.36, 2 at 2.50, 1 at 2.53, 2 at 2.75"}, "neighbours in the perfect cell": {"Rh": "1 at 2.39, 1 at 2.41, 2 at 2.44, 3 at 2.48, 2 at 2.80"}, "neighbours' mean Bader charges": {"Rh": -0.43}}, {"part": "Rh vacancy", "site's multiplicity and symmetry": "4, .m.", "neighbours": {"Si": "3 at 2.32", "Rh": "1 at 2.61, 2 at 2.64, 2 at 2.73, 1 at 2.77, 2 at 2.85"}, "neighbours in the perfect cell": {"Si": "1 at 2.39, 1 at 2.41, 2 at 2.44", "Rh": "2 at 2.77, 5 at 2.81, 1 at 2.85"}, "neighbours' mean Bader charges": {"Si": 0.99, "Rh": -0.45}}], "the parts' distances from each other": [2.39], "structure": {"elements, in order": "Si31Rh63", "positions": [[-4.0899, -8.9186, 4.4473], [-3.8708, -10.7875, 0.8561], [-6.9618, -0.97, -0.7616], [-1.2093, -6.851, 2.9077], [-4.2642, -4.9203, 4.4483], [-3.9285, -6.8995, 0.7902], [-6.9606, -12.7374, -0.7694], [-6.7151, -10.7872, -4.4839], [-9.7241, -8.8089, -2.914], [-3.9464, -2.9419, 0.7705], [-6.9602, -8.8368, -0.7696], [-6.6691, -6.8781, -4.4546], [-9.5506, -4.8105, -2.9153], [-3.9302, -14.6756, 0.7902], [-6.9606, -4.9142, -0.7625], [-6.8167, -10.7873, 2.8667], [1.0914, -8.8318, 4.4047], [-9.5069, -10.787, 0.7974], [-1.5219, -0.9932, -0.8043], [-6.6754, -6.9123, 2.8996], [1.2465, -4.8907, 4.469], [-9.4306, -6.8568, 0.7735], [-1.5239, -12.755, -0.7492], [-12.0969, -10.7876, -4.4413], [-4.2135, -8.839, -2.8931], [-9.4036, -2.9424, 0.7602], [-1.525, -8.8197, -0.7489], [-12.1356, -6.8173, -4.4622], [-4.3681, -4.8974, -2.9575], [-9.43, -14.7182, 0.7737], [-1.5228, -4.8905, -0.8037], [-5.2833, -8.9269, 2.3524], [-5.6143, -2.9422, -2.166], [-2.6082, -8.8623, 1.5059], [-8.3401, -2.9422, -1.5154], [-1.7495, -8.8773, 4.1889], [-0.9345, -10.7872, 0.5503], [-10.063, -1.0051, -0.5454], [-5.3211, -4.9294, 2.2317], [-0.1199, -6.8134, 5.1252], [-2.596, -4.8936, 1.4486], [-2.8536, -6.9068, 5.9013], [-3.5675, -6.8986, 3.1713], [-1.8877, -4.8919, 4.2091], [-0.8833, -6.8405, 0.5034], [-10.0556, -12.7746, -0.5254], [-10.7812, -8.7998, -5.1305], [-5.5901, -10.7873, -2.2539], [-8.0562, -8.8357, -5.914], [-8.3227, -10.7871, -1.3946], [-9.095, -10.7872, -4.1879], [-7.3478, -8.8373, -3.1532], [-0.8702, -2.9419, 0.4933], [-10.0561, -8.7999, -0.5257], [-5.2835, -12.6485, 2.3512], [-5.5799, -6.9159, -2.2371], [-2.608, -12.7131, 1.5046], [-8.3134, -6.822, -1.4608], [-9.0272, -6.8306, -4.1912], [-7.21, -4.8518, -3.1741], [-0.8826, -14.7344, 0.5033], [-10.064, -4.8791, -0.5458], [0.1033, -8.7864, 2.1818], [-10.9782, -2.9415, -2.4277], [-8.0511, -8.8564, 1.4429], [-2.8777, -2.9418, -1.4405], [1.7437, -10.7869, 3.1673], [-7.4202, -8.8296, 4.1975], [-6.2663, -10.7872, 0.5293], [-4.5829, -0.9515, -0.5195], [0.1402, -4.8889, 2.2428], [-5.5886, -6.9084, 5.097], [-8.0516, -4.9127, 1.4262], [2.5917, -6.8443, 5.9169], [1.8606, -6.8532, 3.1495], [-7.2975, -4.9175, 4.2007], [-6.3127, -6.8942, 0.5299], [-4.5718, -12.7247, -0.4926], [-5.3197, -8.8406, -5.1191], [-11.0531, -10.7876, -2.1938], [-13.5116, -8.8174, -5.935], [-2.858, -10.7878, -1.4561], [-3.5586, -10.7877, -4.2102], [-12.7575, -8.8123, -3.1612], [-6.3169, -2.9421, 0.5078], [-4.5711, -8.8501, -0.4925], [0.1039, -12.7885, 2.1816], [-11.0484, -6.8211, -2.2655], [-8.0512, -12.7177, 1.4433], [-2.868, -6.8851, -1.4456], [-3.5993, -6.8764, -4.2124], [-12.8798, -4.8994, -3.1646], [-6.3142, -14.6808, 0.5296], [-4.5819, -4.9326, -0.5195]]}}}, {"form": 2, "energy, eV": {"r²SCAN": 0.03, "PBEsol": 0.05, "RPBE": 0.02}, "in r²SCAN": {"parts": ["Si vacancy", {"part": "Rh vacancy", "site's multiplicity and symmetry": "4, .m."}], "the parts' distances from each other": [2.47], "its vibrations' entropy over form 1's, with thermal expansion, in k": 0.7, "its share of these defects at 300 °C": 0.29}}, {"form": 3, "energy, eV": {"r²SCAN": 0.08, "PBEsol": 0.09, "RPBE": 0.07}, "in r²SCAN": {"parts": ["Si vacancy", {"part": "Rh vacancy", "site's multiplicity and symmetry": "4, .m."}], "the parts' distances from each other": [2.48], "its vibrations' entropy over form 1's, with thermal expansion, in k": 0.3, "its share of these defects at 300 °C": 0.17}}, {"form": 4, "energy, eV": {"r²SCAN": 0.08, "PBEsol": 0.12, "RPBE": 0.11}, "in r²SCAN": {"parts": ["Si vacancy", {"part": "Rh vacancy", "site's multiplicity and symmetry": "4, .m."}], "the parts' distances from each other": [4.64], "its vibrations' entropy over form 1's, with thermal expansion, in k": 0.3, "its share of these defects at 300 °C": 0.08}}, {"form": 5, "energy, eV": {"r²SCAN": 0.09, "PBEsol": 0.12, "RPBE": 0.12}, "in r²SCAN": {"parts": ["Si vacancy", {"part": "Rh vacancy", "site's multiplicity and symmetry": "4, .m."}], "the parts' distances from each other": [4.64], "its vibrations' entropy over form 1's, with thermal expansion, in k": 0.0, "its share of these defects at 300 °C": 0.11}}, {"form": 6, "energy, eV": {"r²SCAN": 0.12, "PBEsol": 0.08, "RPBE": 0.1}, "in r²SCAN": {"parts": ["Si vacancy", {"part": "Rh vacancy", "site's multiplicity and symmetry": "4, .m."}], "the parts' distances from each other": [2.41], "its vibrations' entropy over form 1's, with thermal expansion, in k": 0.3, "its share of these defects at 300 °C": 0.04}}, {"form": 7, "energy, eV": {"r²SCAN": 0.16, "PBEsol": 0.18, "RPBE": 0.17}, "in r²SCAN": {"parts": ["Si vacancy", {"part": "Rh vacancy", "site's multiplicity and symmetry": "4, .m."}], "the parts' distances from each other": [2.8]}}, {"form": 8, "energy, eV": {"r²SCAN": 0.28, "PBEsol": 0.23, "RPBE": 0.24}, "in r²SCAN": {"parts": ["Si vacancy", {"part": "Rh vacancy", "site's multiplicity and symmetry": "4, .m."}], "the parts' distances from each other": [2.44]}}], "hops, with energies likewise": [{"hop": 1, "from form": 2, "to form": 8, "moves": ["Rh goes 2.54 Å, from Rh's site to Rh's site"], "saddle, eV": {"r²SCAN": 0.5, "PBEsol": 0.47, "RPBE": 0.44}}, {"hop": 2, "from form": 3, "to form": 8, "moves": ["Rh goes 2.63 Å, from Rh's site to Rh's site"], "saddle, eV": {"r²SCAN": 0.81, "PBEsol": 0.87, "RPBE": 0.74}}, {"hop": 3, "from form": 6, "to form": 3, "moves": ["Rh goes 2.74 Å, from Rh's site to Rh's site"], "saddle, eV": {"r²SCAN": 0.92, "PBEsol": 0.89, "RPBE": 0.84}}, {"hop": 4, "from form": 8, "to form": 1, "moves": ["Rh goes 2.71 Å, from Rh's site to Rh's site"], "saddle, eV": {"r²SCAN": 0.95, "PBEsol": 0.93, "RPBE": 0.88}}, {"hop": 5, "from form": 6, "to form": 7, "moves": ["Rh goes 2.49 Å, from Rh's site to Rh's site"], "saddle, eV": {"r²SCAN": 0.99, "PBEsol": 1.0, "RPBE": 0.92}}, {"hop": 6, "from form": 2, "to form": 2, "moves": ["Si goes 3.93 Å along about ⟨010⟩, from Si's site to Si's site", "Rh goes 2.66 Å, from Rh's site to Rh's site", "Rh goes 2.66 Å, from Rh's site to Rh's site"], "saddle, eV": {"r²SCAN": 1.09, "PBEsol": 1.13, "RPBE": 1.03}, "r²SCAN Vineyard prefactor from form 1, THz": 51.0}, {"hop": 7, "from form": 7, "to form": 1, "moves": ["Rh goes 2.58 Å, from Rh's site to Rh's site"], "saddle, eV": {"r²SCAN": 1.23, "PBEsol": 1.3, "RPBE": 1.14}}, {"hop": 8, "from form": 2, "to form": 1, "moves": ["Si goes 3.66 Å along about ⟨22-1⟩, from Si's site to Si's site", "Rh goes 2.47 Å, from Rh's site to Rh's site"], "saddle, eV": {"r²SCAN": 1.2, "PBEsol": 1.18, "RPBE": 1.13}, "r²SCAN Vineyard prefactor from form 1, THz": 42.0}, {"hop": 9, "from form": 8, "to form": 1, "moves": ["Si goes 3.61 Å along about ⟨-221⟩, from Si's site to Si's site"], "saddle, eV": {"r²SCAN": 1.29, "PBEsol": 1.21, "RPBE": 1.19}, "r²SCAN Vineyard prefactor from form 1, THz": 50.0}, {"hop": 10, "from form": 1, "to form": 6, "moves": ["Si goes 3.16 Å along about ⟨201⟩, from Si's site to Si's site"], "saddle, eV": {"r²SCAN": 1.34, "PBEsol": 1.27, "RPBE": 1.24}, "r²SCAN Vineyard prefactor from form 1, THz": 85.0}, {"hop": 11, "from form": 2, "to form": 3, "moves": ["Si goes 3.26 Å along about ⟨221⟩, from Si's site to Si's site", "Rh swings aside and back"], "saddle, eV": {"r²SCAN": 1.44, "PBEsol": 1.38, "RPBE": 1.35}, "r²SCAN Vineyard prefactor from form 1, THz": 90.0}], "directions": {"along a": {"the hops in one period of r²SCAN's route, each in some orientation and sense": [10, 5, 7, 10, 5, 7], "limiting hop": {"r²SCAN": 10, "PBEsol": 10, "RPBE": 10}, "migration barrier, eV": {"r²SCAN": 1.34, "PBEsol": 1.27, "RPBE": 1.24, "spread": "0.10 eV, or 8% of their mean size"}, "activation energy, with its formation, eV": {"r²SCAN": 4.05, "PBEsol": 4.41, "RPBE": 3.76, "spread": "0.65 eV, or 16% of their mean size"}, "r²SCAN migration volume": -0.6, "rates": {"r²SCAN unstable mode, i THz": 3.4, "r²SCAN Vineyard prefactor from form 1, in the fixed cell, THz": 85.0, "prefactor with thermal expansion, as used, THz": 63.0, "log10 of the passages over one such saddle each way, per second, over the number of defects in the lowest form": {"100 °C": {"r²SCAN": -4.3, "PBEsol": -3.4, "RPBE": -3.0, "spread": 1.3}, "300 °C": {"r²SCAN": 2.0, "PBEsol": 2.6, "RPBE": 2.9, "spread": 0.9}, "400 °C": {"r²SCAN": 3.8, "PBEsol": 4.3, "RPBE": 4.5, "spread": 0.7}}}, "log10 of the defect's own diffusion coefficient at 300 °C, in cm²/s": {"r²SCAN": -13.4, "PBEsol": -12.7, "RPBE": -12.6}, "limiting saddle, in r²SCAN": {"moving atoms": [{"element": "Si", "off the straight line": 0.62, "neighbours": {"Rh": "2 at 2.30, 2 at 2.53, 1 at 2.81"}, "Bader charge": 0.93, "Bader volume": 12.9}], "structure": {"elements, in order": "Si31Rh63", "positions": [[-4.1249, -8.8993, 4.5056], [-3.242, -10.7874, 2.1779], [-6.9606, -0.9724, -0.7939], [-1.2497, -6.8804, 2.8944], [-4.2707, -4.9172, 4.4423], [-3.9802, -6.8855, 0.7647], [-6.9565, -12.7499, -0.7874], [-6.7214, -10.7874, -4.4875], [-9.7308, -8.812, -2.9199], [-3.9315, -2.942, 0.7595], [-6.9568, -8.8248, -0.7874], [-6.7096, -6.8493, -4.4678], [-9.5843, -4.8297, -2.856], [-3.9802, -14.6891, 0.7649], [-6.9607, -4.9116, -0.7935], [-6.848, -10.7871, 2.8382], [1.1187, -8.8244, 4.4077], [-9.5061, -10.7875, 0.7923], [-1.524, -0.9947, -0.8115], [-6.6532, -6.9107, 2.8964], [1.2487, -4.8947, 4.4792], [-9.405, -6.8592, 0.7802], [-1.5232, -12.7412, -0.7753], [-12.0979, -10.7874, -4.4578], [-4.2114, -8.835, -2.8829], [-9.4162, -2.9421, 0.7851], [-1.5231, -8.8336, -0.7754], [-12.1137, -6.8192, -4.4658], [-4.341, -4.9051, -2.9541], [-9.4047, -14.7155, 0.78], [-1.524, -4.8896, -0.8116], [-5.1529, -9.1408, 2.3388], [-5.6122, -2.9419, -2.1805], [-2.5451, -8.7308, 1.4331], [-8.3438, -2.9422, -1.477], [-1.7975, -8.9196, 4.1469], [-0.9528, -10.7873, 0.5501], [-10.0656, -1.012, -0.523], [-5.3194, -4.9243, 2.2184], [-0.1329, -6.823, 5.119], [-2.5977, -4.9108, 1.4424], [-2.8631, -6.9123, 5.8956], [-3.6272, -6.9195, 3.1593], [-1.8991, -4.9072, 4.1998], [-0.8355, -6.8197, 0.4956], [-10.0531, -12.7646, -0.5223], [-10.7793, -8.805, -5.1437], [-5.5955, -10.7874, -2.2563], [-8.0578, -8.8184, -5.9196], [-8.327, -10.7875, -1.4085], [-9.0929, -10.7874, -4.1995], [-7.3592, -8.8222, -3.1624], [-0.8862, -2.942, 0.4935], [-10.0529, -8.8102, -0.5222], [-5.1507, -12.4309, 2.3398], [-5.5929, -6.9066, -2.243], [-2.5443, -12.8441, 1.4332], [-8.3232, -6.817, -1.4665], [-9.0873, -6.8092, -4.2027], [-7.2568, -4.81, -3.2148], [-0.8352, -14.7552, 0.4955], [-10.0658, -4.8723, -0.5229], [0.1416, -8.7728, 2.1778], [-11.0052, -2.9419, -2.3823], [-8.0295, -8.8595, 1.4465], [-2.8774, -2.9423, -1.4624], [1.7428, -10.7875, 3.1633], [-7.3791, -8.8194, 4.1671], [-6.2886, -10.7871, 0.4421], [-4.5876, -0.9586, -0.5311], [0.1386, -4.8907, 2.2563], [-5.5929, -6.8943, 5.1105], [-8.0423, -4.9037, 1.4254], [2.5993, -6.8483, 5.92], [1.8792, -6.8451, 3.1589], [-7.2912, -4.9153, 4.1882], [-6.3201, -6.8968, 0.5345], [-4.5702, -12.6814, -0.4963], [-5.3215, -8.8389, -5.1058], [-11.0539, -10.7873, -2.2039], [-13.5024, -8.8257, -5.9368], [-2.8645, -10.7876, -1.4825], [-3.556, -10.7875, -4.1929], [-12.7514, -8.8143, -3.1739], [-6.3056, -2.9419, 0.5005], [-4.5702, -8.8935, -0.4965], [0.1418, -12.8021, 2.1779], [-11.053, -6.8353, -2.2516], [-8.0293, -12.7152, 1.4464], [-2.8608, -6.881, -1.4424], [-3.5811, -6.8844, -4.2032], [-12.8386, -4.9101, -3.1957], [-6.32, -14.6781, 0.5344], [-4.5878, -4.9255, -0.531]]}}}, "along b": {"the hops in one period of r²SCAN's route, each in some orientation and sense": [6], "limiting hop": {"r²SCAN": 6, "PBEsol": 6, "RPBE": 6}, "migration barrier, eV": {"r²SCAN": 1.09, "PBEsol": 1.13, "RPBE": 1.03, "spread": "0.11 eV, or 10% of their mean size"}, "form 1 isn't on this route, whose barrier from its own lowest form is, in eV": {"r²SCAN": 1.06, "PBEsol": 1.09, "RPBE": 1.01}, "activation energy, with its formation, eV": {"r²SCAN": 3.81, "PBEsol": 4.28, "RPBE": 3.55, "spread": "0.72 eV, or 19% of their mean size"}, "r²SCAN migration volume": -1.2, "rates": {"r²SCAN unstable mode, i THz": 1.4, "r²SCAN Vineyard prefactor from form 1, in the fixed cell, THz": 51.0, "prefactor with thermal expansion, as used, THz": 28.0, "log10 of the passages over one such saddle each way, per second, over the number of defects in the lowest form": {"100 °C": {"r²SCAN": -1.3, "PBEsol": -1.9, "RPBE": -0.4, "spread": 1.5}, "300 °C": {"r²SCAN": 3.8, "PBEsol": 3.5, "RPBE": 4.4, "spread": 0.9}, "400 °C": {"r²SCAN": 5.3, "PBEsol": 5.0, "RPBE": 5.7, "spread": 0.7}}}, "log10 of the defect's own diffusion coefficient at 300 °C, in cm²/s": {"r²SCAN": -11.5, "PBEsol": -11.7, "RPBE": -10.9}, "limiting saddle, in r²SCAN": {"moving atoms": [{"element": "Si", "off the straight line": 0.9, "neighbours": {"Rh": "1 at 2.38, 1 at 2.39, 2 at 2.41, 2 at 2.46", "Si": "1 at 2.72, 1 at 2.98"}, "Bader charge": 1.04, "Bader volume": 10.4}, {"element": "Rh", "off the straight line": 0.1, "neighbours": {"Si": "1 at 2.38, 1 at 2.41, 1 at 2.50, 1 at 2.85", "Rh": "1 at 2.73, 1 at 2.74, 1 at 2.83, 1 at 2.88, 1 at 3.01, 1 at 3.03"}, "Bader charge": -0.42, "Bader volume": 16.5}, {"element": "Rh", "off the straight line": 0.1, "neighbours": {"Si": "1 at 2.38, 1 at 2.41, 1 at 2.50, 1 at 2.85", "Rh": "1 at 2.73, 1 at 2.74, 1 at 2.83, 1 at 2.88, 1 at 3.01, 1 at 3.03"}, "Bader charge": -0.42, "Bader volume": 16.5}], "structure": {"elements, in order": "Si31Rh63", "positions": [[-1.3364, -10.7394, 2.9052], [-3.9703, -10.7678, 0.7674], [-7.013, -0.9925, -0.8172], [-1.0794, -6.8646, 2.9127], [-3.6562, -6.8643, 3.7694], [-3.9533, -6.8647, 0.8022], [-7.0132, -12.7369, -0.817], [-6.7966, -10.8352, -4.4568], [-9.6983, -8.8449, -2.9098], [-3.9699, -2.9615, 0.7672], [-7.0081, -8.8391, -0.7657], [-6.6721, -6.8647, -4.4408], [-9.698, -4.8842, -2.9097], [-3.9054, -14.7099, 0.7591], [-7.0079, -4.8902, -0.7657], [-6.5455, -10.7397, 2.9483], [1.2746, -8.8506, 4.5075], [-9.3542, -10.7998, 0.7919], [-1.4177, -0.9819, -0.8042], [-6.8062, -6.8646, 2.9553], [1.2745, -4.8787, 4.5075], [-9.3382, -6.8646, 0.7848], [-1.4177, -12.7474, -0.8041], [-12.005, -10.8354, -4.4137], [-4.2351, -8.8428, -2.8617], [-9.3545, -2.9295, 0.7922], [-1.4287, -8.8352, -0.7888], [-12.1358, -6.8647, -4.433], [-4.2354, -4.8867, -2.8619], [-9.4778, -14.7101, 0.8602], [-1.429, -4.8942, -0.7887], [-5.617, -2.9026, -2.2959], [-2.5672, -8.8333, 1.4105], [-8.3243, -2.9339, -1.4824], [-3.7118, -10.682, 3.1422], [-2.0432, -8.6859, 4.138], [-0.8096, -10.7828, 0.5332], [-10.0017, -0.9904, -0.5018], [-5.0325, -5.3583, 2.4797], [-0.1782, -6.8648, 5.1666], [-2.5674, -4.8963, 1.4108], [-2.8797, -6.8647, 6.0295], [-5.0317, -8.3701, 2.4798], [-2.043, -5.0434, 4.1381], [-0.8123, -6.8646, 0.5526], [-10.0017, -12.7392, -0.5019], [-10.7868, -8.8223, -5.1185], [-5.6169, -10.8266, -2.296], [-8.0586, -8.8795, -5.9239], [-8.3244, -10.7954, -1.4825], [-9.1719, -10.8926, -4.2199], [-7.3384, -8.8517, -3.1835], [-0.8101, -2.9466, 0.5332], [-9.9808, -8.8277, -0.4894], [-5.3268, -12.7523, 2.2437], [-5.6036, -6.8647, -2.2383], [-2.5985, -12.6951, 1.4381], [-8.3096, -6.8646, -1.4736], [-9.0452, -6.8646, -4.2199], [-7.3381, -4.8775, -3.1836], [-0.9029, -14.71, 0.5218], [-9.9809, -4.9014, -0.4893], [0.1234, -8.8869, 2.3209], [-11.0346, -2.9596, -2.1835], [-8.03, -8.815, 1.506], [-2.8662, -2.9352, -1.4154], [1.9386, -10.8119, 3.1696], [-7.2839, -8.8544, 4.2016], [-6.3462, -10.7936, 0.5463], [-4.6298, -0.9885, -0.5054], [0.1234, -4.8423, 2.3208], [-5.5816, -6.8647, 5.1642], [-8.0299, -4.9144, 1.506], [2.5735, -6.8648, 5.9247], [1.786, -6.8646, 3.2132], [-7.284, -4.875, 4.2019], [-6.3787, -6.8647, 0.5004], [-4.6299, -12.7408, -0.5055], [-5.3156, -8.8266, -5.1145], [-11.0345, -10.7697, -2.1834], [-13.4973, -8.79, -5.8988], [-2.8661, -10.794, -1.4152], [-3.5211, -10.7629, -4.1925], [-12.7659, -8.826, -3.1437], [-6.346, -2.9358, 0.5463], [-4.6327, -8.823, -0.4865], [0.1445, -12.7484, 2.2474], [-11.0351, -6.8646, -2.2147], [-8.0373, -12.7847, 1.4634], [-2.8508, -6.8648, -1.3834], [-3.5901, -6.8648, -4.1475], [-12.7661, -4.9035, -3.1436], [-6.2852, -14.71, 0.5471], [-4.6325, -4.9064, -0.4866]]}}}, "along c": {"the hops in one period of r²SCAN's route, each in some orientation and sense": [10, 3, 2, 9, 10, 3, 2, 9], "limiting hop": {"r²SCAN": 10, "PBEsol": 10, "RPBE": 10}, "energies and rates": "the same as along a", "log10 of the defect's own diffusion coefficient at 300 °C, in cm²/s": {"r²SCAN": -13.4, "PBEsol": -12.8, "RPBE": -12.6}}}, "for reference, copper's vacancy, calculated alike": {"migration barrier, eV": {"r²SCAN": 0.81, "PBEsol": 0.82, "RPBE": 0.69}, "activation energy, with its formation, eV": {"r²SCAN": 1.96, "PBEsol": 2.07, "RPBE": 1.68}}, "doubts": ["Some of these results are doubtful; see the notes after them."], "notes_on_the_results": {"doubts": ["The potential's search left paths untried or unsettled that might be lower."]}, "run_times": ["r²SCAN relaxation of the crystal, and its stresses in each functional, in our DFT code (12 atoms): 176 s on 16 vCPUs (AMD EPYC).", "r²SCAN relaxation in our DFT code (96 atoms): 24 s on 16 vCPUs (AMD EPYC).", "r²SCAN single point, with a search for lower electronic states, in our DFT code (96 atoms): 372 s on 16 vCPUs (AMD EPYC).", "PBEsol single point, with a search for lower electronic states, in our DFT code (96 atoms): 232 s on 16 vCPUs (AMD EPYC).", "RPBE single point, with a search for lower electronic states, in our DFT code (96 atoms): 174 s on 16 vCPUs (AMD EPYC).", "r²SCAN vibrations in our DFT code, 6 runs (94 to 96 atoms): 31 to 1,027 s each on one H200.", "search for forms and paths on a learned potential (94 atoms): 6,860 s on 16 vCPUs (AMD EPYC).", "r²SCAN single points on proposed structures in our DFT code, 8 runs (94 atoms): 15 to 26 s each on one H200.", "r²SCAN relaxation in our DFT code, 9 runs (94 atoms): 12 to 20 s each on one H200.", "r²SCAN climbing-image elastic band in our DFT code, 13 runs (94 atoms): 33 to 53 s each on one H200.", "r²SCAN single point, with a search for lower electronic states, in our DFT code, 19 runs (94 atoms): 21 to 30 s each on one H200.", "PBEsol single point, with a search for lower electronic states, in our DFT code, 19 runs (94 atoms): 12 to 27 s each on one H200.", "RPBE single point, with a search for lower electronic states, in our DFT code, 19 runs (94 atoms): 13 to 30 s each on one H200."]}